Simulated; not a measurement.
{"subject": "Diffusion of Mo along the (20-21)[1-210] symmetric tilt boundary of Ru (hcp)", "series": ["Solutes and the host's own atoms diffusing along the (20-21)[1-210] symmetric tilt boundary of Ru (hcp), in which the moving element changes", "Diffusion of Mo along grain boundaries of Ru (hcp), in which the boundary changes", "Diffusion of Mo along the (20-21)[1-210] symmetric tilt boundary of metals, in which the host changes"], "method": "Plane-wave PAW r²SCAN, at a cutoff of 450 eV, with no spin–orbit coupling, zero-point energy, tunnelling or entropy. The periodic cell has 132 sites and one defect, 8.1 Å from its images. Its size is fixed, as are the atoms at its second boundary, 12.5 Å away. The perfect crystal's cell has 96 sites, and meshes that are about as dense. A learned potential proposed the defect's forms and the hops between them, some of several atoms at once, within about 4.5 Å of the boundary. An optimiser of ours then relaxed on r²SCAN's forces the forms that might be lowest, and the forms and saddles of the lowest routes, aiming at 0.03 eV/Å, on 5 k-points and with a Gaussian smearing of 0.25 eV. Those runs had no spin. It passed by those of the host's hops that the potential, corrected by the case's DFT results, put about 0.3 eV or more under their route's top. Hops in which atoms pass from site to site in a ring round the cell were left out. Each relaxed hop was traced from end to end, in steps that move no atom by more than about 1 Å, so a short one may have no points but its ends and its top. No frequencies were calculated. Each energy is a single point on 33 k-points, with a search for lower electronic states, extrapolated from a smearing of 0.15 eV. There the program solves a few k-points and interpolates to the rest, and the search's trials take a coarser mesh. The other methods are such single points on r²SCAN's deciding structures, on 33 k-points, scaled to their own volume of Ru: PBEsol (360 eV, lengths × 0.9954) and RPBE (360 eV, lengths × 1.0116). Lengths, charges and moments are r²SCAN's. A route is a chain of hops that carries Mo on without end, at least partly along the named direction, and its migration barrier is its highest point over that defect's lowest form. A guest and its vacancy or extra atom travel together, within about half the cell's width, so routes on which they part are left out. Each activation energy counts from the lowest state in its own cell, so where the boundary binds the mover it can have a higher one than the crystal and still carry more. An activation energy adds the cost of forming that defect from the lowest state of Mo in the same cell, with the host's atoms taken from or given to the perfect crystal.", "known_errors": "In random cases without a gap, a second search, twice as hard and on another potential, changed the easiest direction's value by 0.03 eV on average (2% of the mean value), and by over 0.1 eV in 4 of 32, and the other direction's by 0.02 eV on average (1% of the mean value), and by over 0.1 eV in 3 of 32. In tests, mostly of metals' grain boundaries, a new search in a cell of about twice the area changed the easiest direction's value by 0.15 eV on average (8% of the mean value), and by over 0.1 eV in 7 of 12, and the other direction's by 0.13 eV on average (6% of the mean value), and by over 0.1 eV in 3 of 11. One ordered boundary or interface at 0 K isn't a real one, which is more disordered and has many routes.", "lab_check": "This sort missed its lab check, of activation energies in metals. Differences between guests in one metal were off by 0.41 eV, or 148% of their measured size. Differences between metals' self-diffusion were off by 0.50 eV, or 54% of their measured size. Most guests' measurements are of the triple product, which includes segregation, and were compared with the route's top over the guest in the perfect crystal. The median of three of our higher-energy boundaries stood for a polycrystal. Each was taken in its easiest direction, though a real polycrystal needs the harder ones too.", "clean_boundary": {"method": "r²SCAN", "crystal": "hcp", "disorientation_deg": 30.73, "energy_J_m2": 1.03, "excess_volume_A": 0.12, "work_of_separation_J_m2": 5.5, "roomiest_hole_radius_A": 2.03, "roomiest_hole_radius_in_the_bulk_A": 1.89, "repeat_in_coincidence_cells": 1, "found_by": "A search of 1,447 trials on interatomic potentials, ranked by the learned PET-MAD, varied the grains' slide, the boundary's number of atoms and its repeat, at the crystal's composition. r²SCAN relaxed the lowest candidates, and this is the lowest of those that ended soundly, or the simplest that ties with it."}, "in_the_perfect_crystal": [{"defect": "Mo on a site", "searched": {"PET-MAD": {"starts": 5, "forms": 1}, "r²SCAN": {"forms": 1}}, "forms": [{"form": "A", "Mo": {"neighbours_A": {"Ru": [2.65, 2.65, 2.65, 2.65, 2.65, 2.65, 2.72, 2.72, 2.72, 2.72, 2.72, 2.72]}, "next_atom_beyond_those_A": 3.78, "Voronoi_volume_A3": 13.7, "from_the_nearest_Ru_site_A": 0.0, "Bader_charge_e": 0.85}, "over_the_lowest_form_eV": {"r²SCAN": 0.0}}], "lowest_form_over_the_lowest_state_of_Mo_here_eV": {"r²SCAN": 0.0, "PBEsol": 0.0, "RPBE": 0.0}}, {"defect": "Mo in place of Ru, with one Ru vacancy", "searched": {"PET-MAD": {"starts": 40, "forms": 15, "paths": 56}, "r²SCAN": {"forms": 11, "paths": 4, "further_tops_looked_at": 10}}, "forms": [{"form": "A", "Mo": {"neighbours_A": {"Ru": [2.64, 2.65, 2.65, 2.66, 2.67, 2.68, 2.69, 2.71, 2.71, 2.72, 2.73, 2.73]}, "next_atom_beyond_those_A": 3.76, "Voronoi_volume_A3": 13.7, "from_the_nearest_Ru_site_A": 0.03, "Bader_charge_e": 0.86}, "emptiest_Ru_site_before_it_was_emptied": {"neighbours_A": {"Ru": [2.64, 2.64, 2.64, 2.64, 2.64, 2.64, 2.7, 2.7, 2.7, 2.7, 2.7, 2.7]}, "next_atom_beyond_those_A": 3.78, "Voronoi_volume_A3": 13.5}, "nearest_atom_to_that_site_now_A": 2.59, "Mo_to_that_A": 5.02, "over_the_lowest_form_eV": {"r²SCAN": 0.0}}, {"form": "B", "Mo": {"neighbours_A": {"Ru": [2.65, 2.65, 2.65, 2.65, 2.65, 2.65, 2.72, 2.72, 2.72, 2.72, 2.74, 2.74]}, "next_atom_beyond_those_A": 3.77, "Voronoi_volume_A3": 13.7, "from_the_nearest_Ru_site_A": 0.0, "Bader_charge_e": 0.87}, "emptiest_Ru_site_before_it_was_emptied": {"neighbours_A": {"Ru": [2.64, 2.64, 2.64, 2.64, 2.64, 2.64, 2.7, 2.7, 2.7, 2.7, 2.7, 2.7]}, "next_atom_beyond_those_A": 3.78, "Voronoi_volume_A3": 13.5}, "nearest_atom_to_that_site_now_A": 2.61, "Mo_to_that_A": 5.41, "over_the_lowest_form_eV": {"r²SCAN": 0.0}}, {"form": "C", "Mo": {"neighbours_A": {"Ru": [2.62, 2.62, 2.63, 2.63, 2.68, 2.69, 2.69, 2.72, 2.72, 2.78, 2.78]}, "next_atom_beyond_those_A": 3.71, "Voronoi_volume_A3": 14.9, "from_the_nearest_Ru_site_A": 0.09, "Bader_charge_e": 0.83}, "emptiest_Ru_site_before_it_was_emptied": {"neighbours_A": {"Ru": [2.64, 2.64, 2.64, 2.64, 2.64, 2.64, 2.7, 2.7, 2.7, 2.7, 2.7, 2.7]}, "next_atom_beyond_those_A": 3.78, "Voronoi_volume_A3": 13.5}, "nearest_atom_to_that_site_now_A": 2.55, "Mo_to_that_A": 2.55, "over_the_lowest_form_eV": {"r²SCAN": 0.02}}, {"form": "D", "Mo": {"neighbours_A": {"Ru": [2.65, 2.65, 2.65, 2.65, 2.65, 2.65, 2.71, 2.72, 2.72, 2.72, 2.72, 2.76]}, "next_atom_beyond_those_A": 3.77, "Voronoi_volume_A3": 13.7, "from_the_nearest_Ru_site_A": 0.01, "Bader_charge_e": 0.85}, "emptiest_Ru_site_before_it_was_emptied": {"neighbours_A": {"Ru": [2.64, 2.64, 2.64, 2.64, 2.64, 2.64, 2.7, 2.7, 2.7, 2.7, 2.7, 2.7]}, "next_atom_beyond_those_A": 3.78, "Voronoi_volume_A3": 13.5}, "nearest_atom_to_that_site_now_A": 2.6, "Mo_to_that_A": 4.65, "over_the_lowest_form_eV": {"r²SCAN": 0.07}}, {"form": "E", "Mo": {"neighbours_A": {"Ru": [2.65, 2.65, 2.65, 2.65, 2.65, 2.65, 2.72, 2.72, 2.72, 2.72, 2.73, 2.73]}, "next_atom_beyond_those_A": 3.78, "Voronoi_volume_A3": 13.7, "from_the_nearest_Ru_site_A": 0.0, "Bader_charge_e": 0.85}, "emptiest_Ru_site_before_it_was_emptied": {"neighbours_A": {"Ru": [2.64, 2.64, 2.64, 2.64, 2.64, 2.64, 2.7, 2.7, 2.7, 2.7, 2.7, 2.7]}, "next_atom_beyond_those_A": 3.78, "Voronoi_volume_A3": 13.5}, "nearest_atom_to_that_site_now_A": 2.61, "Mo_to_that_A": 6.02, "over_the_lowest_form_eV": {"r²SCAN": 0.08}}], "lowest_form_over_the_lowest_state_of_Mo_here_eV": {"r²SCAN": 2.81, "PBEsol": 3.04, "RPBE": 2.65}, "main_hops": [{"hop": 1, "between_forms": ["C", "C"], "atoms_that_move_A": [["Mo", 2.46]], "Mo_at_the_top": {"neighbours_A": {"Ru": [2.44, 2.45, 2.45, 2.45]}, "next_atom_beyond_those_A": 2.99, "Voronoi_volume_A3": 17.3, "Bader_charge_e": 0.84}, "top_over_its_two_ends_eV": {"r²SCAN": [1.59, 1.59]}, "top_over_the_lowest_form_eV": {"r²SCAN": 1.61}}, {"hop": 2, "between_forms": ["C", "D"], "atoms_that_move_A": [["Ru", 2.67]], "Ru_at_the_top": {"neighbours_A": {"Ru": [2.39, 2.44, 2.44, 2.54, 2.8, 2.81, 2.84, 2.84]}, "next_atom_beyond_those_A": 3.45, "Voronoi_volume_A3": 16.7, "Bader_charge_e": 0.08}, "top_over_its_two_ends_eV": {"r²SCAN": [2.31, 2.27]}, "top_over_the_lowest_form_eV": {"r²SCAN": 2.34}}, {"hop": 3, "between_forms": ["E", "B"], "atoms_that_move_A": [["Ru", 2.58]], "Ru_at_the_top": {"neighbours_A": {"Ru": [2.45, 2.45, 2.45, 2.45]}, "next_atom_beyond_those_A": 2.94, "Voronoi_volume_A3": 17.2, "Bader_charge_e": 0.08}, "top_over_its_two_ends_eV": {"r²SCAN": [2.3, 2.37]}, "top_over_the_lowest_form_eV": {"r²SCAN": 2.37}}, {"hop": 4, "between_forms": ["E", "D"], "atoms_that_move_A": [["Ru", 2.68]], "Ru_at_the_top": {"neighbours_A": {"Ru": [2.39, 2.44, 2.44, 2.55, 2.79, 2.81, 2.81, 2.82]}, "next_atom_beyond_those_A": 3.47, "Voronoi_volume_A3": 16.7, "Bader_charge_e": 0.09}, "top_over_its_two_ends_eV": {"r²SCAN": [2.37, 2.38]}, "top_over_the_lowest_form_eV": {"r²SCAN": 2.45}}], "lowest_route_in_any_direction": {"hops_in_a_repeat": 14, "repeat_A": 4.26, "highest_hop": 4, "migration_barrier_eV": {"r²SCAN": 2.45, "PBEsol": 2.52, "RPBE": 2.25}}}, {"defect": "Mo as an interstitial, or on a site beside an interstitial Ru atom", "not_calculated": "The learned potential put this defect's forms, and any routes that it found, over 1 eV above another's."}], "at_the_boundary": [{"defect": "Mo on a site", "searched": {"PET-MAD": {"starts": 25, "forms": 9}, "r²SCAN": {"forms": 5}}, "forms": [{"form": "A", "Mo": {"height_A": 0.0, "neighbours_A": {"Ru": [2.67, 2.67, 2.69, 2.69, 2.74, 2.74, 2.75, 2.75, 2.81, 2.81, 2.81, 2.81]}, "next_atom_beyond_those_A": 3.84, "Voronoi_volume_A3": 14.8, "from_the_nearest_Ru_site_A": 0.01, "Bader_charge_e": 0.84}, "over_the_lowest_form_eV": {"r²SCAN": 0.0}}], "lowest_form_over_the_lowest_state_of_Mo_here_eV": {"r²SCAN": 0.0, "PBEsol": 0.0, "RPBE": 0.0}}, {"defect": "Mo in place of Ru, with one Ru vacancy", "searched": {"PET-MAD": {"starts": 198, "forms": 173, "paths": 383}, "r²SCAN": {"forms": 25, "paths": 13, "further_tops_looked_at": 9}}, "forms": [{"form": "A", "Mo": {"height_A": 0.06, "neighbours_A": {"Ru": [2.64, 2.72, 2.73, 2.77, 2.77, 2.95, 2.95, 3.0, 3.0, 3.29, 3.29]}, "next_atom_beyond_those_A": 3.38, "Voronoi_volume_A3": 18.2, "from_the_nearest_Ru_site_A": 1.13, "Bader_charge_e": 0.82}, "emptiest_Ru_site_before_it_was_emptied": {"height_A": 1.18, "neighbours_A": {"Ru": [2.35, 2.59, 2.59, 2.62, 2.62, 2.66, 2.66, 2.7, 2.7, 2.73]}, "next_atom_beyond_those_A": 3.58, "Voronoi_volume_A3": 13.9}, "nearest_atom_to_that_site_now_A": 1.25, "Mo_to_that_A": 1.25, "over_the_lowest_form_eV": {"r²SCAN": 0.0}}, {"form": "B", "Mo": {"height_A": 0.05, "neighbours_A": {"Ru": [2.64, 2.69, 2.69, 2.7, 2.7, 2.75, 2.75, 2.79, 2.79, 2.79, 2.81]}, "next_atom_beyond_those_A": 3.75, "Voronoi_volume_A3": 15.5, "from_the_nearest_Ru_site_A": 0.11, "Bader_charge_e": 0.82}, "emptiest_Ru_site_before_it_was_emptied": {"height_A": 1.18, "neighbours_A": {"Ru": [2.35, 2.59, 2.59, 2.62, 2.62, 2.66, 2.66, 2.7, 2.7, 2.73]}, "next_atom_beyond_those_A": 3.58, "Voronoi_volume_A3": 13.9}, "nearest_atom_to_that_site_now_A": 2.15, "Mo_to_that_A": 2.62, "over_the_lowest_form_eV": {"r²SCAN": 0.11}}, {"form": "C", "Mo": {"height_A": 1.23, "neighbours_A": {"Ru": [2.62, 2.63, 2.65, 2.66, 2.67, 2.68, 2.7, 2.7, 2.72, 2.72]}, "next_atom_beyond_those_A": 3.56, "Voronoi_volume_A3": 16.0, "from_the_nearest_Ru_site_A": 0.1, "Bader_charge_e": 0.84}, "emptiest_Ru_site_before_it_was_emptied": {"height_A": 1.33, "neighbours_A": {"Ru": [2.62, 2.62, 2.63, 2.64, 2.65, 2.65, 2.66, 2.66, 2.66, 2.7, 2.7]}, "next_atom_beyond_those_A": 3.62, "Voronoi_volume_A3": 13.9}, "nearest_atom_to_that_site_now_A": 2.57, "Mo_to_that_A": 2.57, "over_the_lowest_form_eV": {"r²SCAN": 0.46}}, {"form": "D", "Mo": {"height_A": 1.12, "neighbours_A": {"Ru": [2.34, 2.6, 2.6, 2.61, 2.62, 2.69, 2.7, 2.75, 2.77, 2.93]}, "next_atom_beyond_those_A": 3.51, "Voronoi_volume_A3": 14.3, "from_the_nearest_Ru_site_A": 0.07, "Bader_charge_e": 0.82, "moment_muB": 0.0}, "emptiest_Ru_site_before_it_was_emptied": {"height_A": 1.18, "neighbours_A": {"Ru": [2.35, 2.59, 2.59, 2.62, 2.62, 2.66, 2.66, 2.7, 2.7, 2.73]}, "next_atom_beyond_those_A": 3.58, "Voronoi_volume_A3": 13.9}, "nearest_atom_to_that_site_now_A": 1.2, "Mo_to_that_A": 3.56, "host_atoms_well_off_their_sites": 1, "over_the_lowest_form_eV": {"r²SCAN": 0.51}}, {"form": "E", "Mo": {"height_A": 1.05, "neighbours_A": {"Ru": [2.26, 2.65, 2.65, 2.66, 2.66, 2.72, 2.72, 2.77, 2.77]}, "next_atom_beyond_those_A": 3.49, "Voronoi_volume_A3": 15.9, "from_the_nearest_Ru_site_A": 0.12, "Bader_charge_e": 0.82}, "emptiest_Ru_site_before_it_was_emptied": {"height_A": 0.0, "neighbours_A": {"Ru": [2.64, 2.64, 2.7, 2.7, 2.73, 2.73, 2.75, 2.75, 2.79, 2.79, 2.79, 2.79]}, "next_atom_beyond_those_A": 3.84, "Voronoi_volume_A3": 14.7}, "nearest_atom_to_that_site_now_A": 2.61, "Mo_to_that_A": 2.68, "over_the_lowest_form_eV": {"r²SCAN": 0.87}}, {"form": "F", "Mo": {"height_A": 1.17, "neighbours_A": {"Ru": [2.49, 2.63, 2.64, 2.65, 2.68, 2.69, 2.75, 2.75, 2.76, 2.8]}, "next_atom_beyond_those_A": 3.46, "Voronoi_volume_A3": 15.4, "from_the_nearest_Ru_site_A": 0.18, "Bader_charge_e": 0.83}, "emptiest_Ru_site_before_it_was_emptied": {"height_A": 0.0, "neighbours_A": {"Ru": [2.64, 2.64, 2.66, 2.66, 2.66, 2.66, 2.66, 2.66, 2.66, 2.66, 2.7, 2.7]}, "next_atom_beyond_those_A": 3.72, "Voronoi_volume_A3": 13.4}, "nearest_atom_to_that_site_now_A": 2.53, "Mo_to_that_A": 2.53, "over_the_lowest_form_eV": {"r²SCAN": 1.0}}], "lowest_form_over_the_lowest_state_of_Mo_here_eV": {"r²SCAN": 1.75, "PBEsol": 1.81, "RPBE": 1.65}, "main_hops": [{"hop": 1, "between_forms": ["A", "D"], "atoms_that_move_A": [["Ru", 2.71], ["Ru", 1.19], ["Mo", 1.07]], "Mo_at_the_top": {"height_A": 1.1, "neighbours_A": {"Ru": [2.35, 2.58, 2.58, 2.64, 2.65, 2.68, 2.68, 2.72, 2.77, 2.85]}, "next_atom_beyond_those_A": 3.38, "Voronoi_volume_A3": 14.4, "Bader_charge_e": 0.84}, "top_over_its_two_ends_eV": {"r²SCAN": [1.32, 0.8]}, "top_over_the_lowest_form_eV": {"r²SCAN": 1.32}}, {"hop": 2, "between_forms": ["A", "E"], "atoms_that_move_A": [["Ru", 2.71], ["Mo", 1.01]], "Mo_at_the_top": {"height_A": 1.11, "neighbours_A": {"Ru": [2.25, 2.53, 2.54, 2.7, 2.7, 2.71, 2.72, 2.74, 2.74]}, "next_atom_beyond_those_A": 3.33, "Voronoi_volume_A3": 14.4, "Bader_charge_e": 0.78}, "top_over_its_two_ends_eV": {"r²SCAN": [2.38, 1.52]}, "top_over_the_lowest_form_eV": {"r²SCAN": 2.38}}, {"hop": 3, "between_forms": ["one that isn't listed", "one that isn't listed"], "atoms_that_move_A": [["Ru", 2.56]], "Ru_at_the_top": {"height_A": 0.68, "neighbours_A": {"Ru": [2.37, 2.39, 2.47, 2.67, 2.76, 2.85, 2.91, 3.04]}, "next_atom_beyond_those_A": 3.4, "Voronoi_volume_A3": 17.1, "Bader_charge_e": 0.05}, "top_over_the_lowest_form_eV": {"r²SCAN": 2.56}}, {"hop": 4, "between_forms": ["F", "C"], "atoms_that_move_A": [["Ru", 2.62]], "Ru_at_the_top": {"height_A": 0.7, "neighbours_A": {"Mo": [2.39], "Ru": [2.39, 2.47, 2.67, 2.79, 2.84, 2.9, 3.04]}, "next_atom_beyond_those_A": 3.39, "Voronoi_volume_A3": 17.0, "Bader_charge_e": -0.07}, "top_over_its_two_ends_eV": {"r²SCAN": [1.59, 2.13]}, "top_over_the_lowest_form_eV": {"r²SCAN": 2.59}}], "lowest_route_along_[1-210]": {"hops_in_a_repeat": 5, "repeat_A": {"[1-210]": 2.7, "[10-1-4]": 0.0}, "highest_hop": 1, "migration_barrier_eV": {"r²SCAN": 1.32, "PBEsol": 1.46, "RPBE": 1.21}}, "lowest_route_along_[10-1-4]": {"hops_in_a_repeat": 20, "repeat_A": {"[1-210]": 1.35, "[10-1-4]": 8.84}, "highest_hop": 4, "migration_barrier_eV": {"r²SCAN": 2.59, "PBEsol": 2.83, "RPBE": 2.4}}}, {"defect": "Mo as an interstitial, or on a site beside an interstitial Ru atom", "not_calculated": "The learned potential put this defect's forms, and any routes that it found, over 1 eV above another's."}], "result": {"in the perfect crystal": {"carried_in_r²SCAN_by": "Mo in place of Ru, with one Ru vacancy", "activation_energy_eV": {"r²SCAN": 5.26, "PBEsol": 5.55, "RPBE": 4.9}}, "along [1-210]": {"carried_in_r²SCAN_by": "Mo in place of Ru, with one Ru vacancy", "activation_energy_eV": {"r²SCAN": 3.07, "PBEsol": 3.27, "RPBE": 2.86}}, "along [10-1-4]": {"carried_in_r²SCAN_by": "Mo in place of Ru, with one Ru vacancy", "activation_energy_eV": {"r²SCAN": 4.34, "PBEsol": 4.64, "RPBE": 4.05}}, "segregation_energy_eV_negative_if_bound": {"r²SCAN": -0.21, "PBEsol": -0.22, "RPBE": -0.19}, "easiest_top_over_the_lowest_state_in_the_perfect_crystal_eV": {"r²SCAN": 2.86, "PBEsol": 3.04, "RPBE": 2.68}, "easiest_direction_less_the_perfect_crystal_eV": {"r²SCAN": -2.19, "PBEsol": -2.29, "RPBE": -2.03}, "agreement": "The methods agree on the sign. In r²SCAN, PBEsol and RPBE the activation energy is lower along the boundary. They span 0.26 eV, or 11% of the largest.", "with_the_segregation_energy_counted": {"about": "That difference plus the segregation energy is the change in the activation energy of the flux of Mo, while it's dilute and in equilibrium with the perfect crystal. A strongly bound one soon fills its sites, and then gains less.", "easiest_direction_less_the_perfect_crystal_eV": {"r²SCAN": -2.4, "PBEsol": -2.51, "RPBE": -2.22}, "agreement": "The methods agree on the sign. In r²SCAN, PBEsol and RPBE that flux has a lower activation energy along the boundary. They span 0.29 eV, or 12% of the largest."}, "log10_rates": {"about": "The common logarithm of (kT/h) exp(−E/kT), per second, with that activation energy as E. The prefactor is assumed, and entropies and correlation are left out, so it may be off by a few powers of ten.", "at_100_C": {"easiest direction": {"r²SCAN": -28.6, "PBEsol": -31.3, "RPBE": -25.7, "spread": 5.6}, "perfect crystal": {"r²SCAN": -58.2, "PBEsol": -62.1, "RPBE": -53.3, "spread": 8.8}}, "at_400_C": {"easiest direction": {"r²SCAN": -9.8, "PBEsol": -11.3, "RPBE": -8.3, "spread": 3.0}, "perfect crystal": {"r²SCAN": -26.2, "PBEsol": -28.4, "RPBE": -23.5, "spread": 4.9}}}}, "structures": {"of": "Mo in place of Ru, with one Ru vacancy, at the boundary, relaxed in r²SCAN", "cell_A": [[8.1123, 0.0, 0.0], [-4.0562, 8.8405, 0.0], [0.0, 0.0, 25.0707]], "boundary_at_z_A": 12.54, "symbols": "Ru Ru Ru Ru Ru Ru Ru Ru Ru Ru Ru Ru Ru Ru Ru Ru Ru Ru Ru Ru Ru Ru Ru Ru Ru Ru Ru Ru Ru Ru Ru Ru Ru Ru Ru Ru Ru Ru Ru Ru Ru Ru Ru Ru Ru Ru Ru Ru Ru Ru Ru Ru Ru Ru Ru Ru Ru Ru Ru Ru Ru Ru Ru Ru Ru Ru Ru Ru Ru Ru Ru Ru Ru Ru Ru Ru Ru Ru Ru Ru Ru Ru Ru Ru Ru Ru Ru Ru Ru Ru Ru Ru Ru Ru Ru Ru Ru Ru Ru Ru Ru Ru Ru Ru Ru Ru Ru Ru Ru Ru Ru Ru Ru Ru Ru Ru Ru Ru Ru Ru Ru Ru Ru Ru Ru Ru Ru Ru Ru Ru Mo", "lowest_form_A": [[1.35, 8.22, 0.0], [1.35, 1.65, 0.0], [1.35, 4.11, 1.18], [0.0, 6.35, 1.33], [0.0, 6.35, 23.74], [1.35, 4.11, 23.9], [4.06, 8.22, 0.0], [4.06, 1.65, 0.0], [4.06, 4.11, 1.18], [2.7, 6.35, 1.33], [2.7, 6.35, 23.74], [4.06, 4.11, 23.9], [6.76, 8.22, 0.0], [6.76, 1.65, 0.0], [6.76, 4.11, 1.18], [5.41, 6.35, 1.33], [5.41, 6.35, 23.74], [6.76, 4.11, 23.9], [1.35, 0.0, 2.21], [0.0, 2.25, 2.37], [-0.0, 4.71, 3.4], [1.35, 6.99, 3.53], [-0.0, 0.61, 4.49], [1.36, 2.86, 4.68], [1.35, 5.35, 5.63], [0.0, 7.61, 5.82], [1.35, 1.22, 6.75], [0.0, 3.48, 6.93], [-0.0, 5.96, 7.9], [1.35, 8.21, 8.09], [-0.0, 1.86, 9.03], [1.34, 4.13, 9.18], [1.32, 6.57, 10.24], [0.0, 8.83, 10.37], [1.33, 2.52, 11.24], [-0.0, 0.61, 12.54], [-0.0, 7.18, 12.54], [1.32, 2.52, 13.83], [-0.0, 8.83, 14.7], [1.32, 6.57, 14.83], [1.34, 4.13, 15.9], [-0.0, 1.86, 16.04], [1.35, 8.22, 16.98], [-0.0, 5.97, 17.17], [0.0, 3.48, 18.14], [1.35, 1.23, 18.32], [0.0, 7.61, 19.25], [1.35, 5.35, 19.44], [1.36, 2.86, 20.4], [-0.0, 0.61, 20.58], [1.35, 6.99, 21.54], [-0.0, 4.71, 21.67], [-0.0, 2.25, 22.7], [1.35, 0.0, 22.86], [4.05, 0.0, 2.21], [2.7, 2.25, 2.38], [2.7, 4.71, 3.4], [4.06, 6.99, 3.53], [2.7, 0.61, 4.5], [4.06, 2.86, 4.68], [4.05, 5.35, 5.64], [2.7, 7.61, 5.82], [4.05, 1.22, 6.76], [2.69, 3.5, 6.96], [2.7, 5.98, 7.89], [4.06, 8.22, 8.07], [2.7, 1.85, 9.03], [4.06, 4.12, 9.16], [4.05, 6.59, 10.16], [2.7, 8.82, 10.34], [4.05, 2.49, 11.2], [2.72, 4.73, 11.37], [2.68, 0.66, 12.54], [2.69, 7.2, 12.54], [2.72, 4.74, 13.71], [4.05, 2.49, 13.86], [2.7, 8.82, 14.73], [4.05, 6.6, 14.91], [4.06, 4.12, 15.91], [2.7, 1.85, 16.04], [4.06, 8.22, 17.0], [2.7, 5.98, 17.18], [2.69, 3.5, 18.11], [4.05, 1.23, 18.31], [2.7, 7.61, 19.25], [4.05, 5.35, 19.43], [4.06, 2.86, 20.4], [2.7, 0.61, 20.57], [4.06, 6.99, 21.54], [2.7, 4.71, 21.67], [2.7, 2.25, 22.69], [4.05, 0.0, 22.86], [6.76, 0.0, 2.21], [5.41, 2.25, 2.38], [5.41, 4.71, 3.4], [6.76, 6.99, 3.53], [5.4, 0.61, 4.5], [6.76, 2.86, 4.68], [6.76, 5.35, 5.63], [5.41, 7.61, 5.82], [6.76, 1.22, 6.75], [5.42, 3.5, 6.96], [5.41, 5.98, 7.89], [6.76, 8.21, 8.09], [5.4, 1.85, 9.03], [6.77, 4.13, 9.18], [6.79, 6.57, 10.24], [5.41, 8.82, 10.34], [6.78, 2.52, 11.24], [5.38, 4.73, 11.37], [5.43, 0.67, 12.54], [5.41, 7.2, 12.54], [5.39, 4.74, 13.71], [6.78, 2.52, 13.83], [5.41, 8.83, 14.73], [6.79, 6.57, 14.83], [6.77, 4.13, 15.89], [5.4, 1.85, 16.04], [6.76, 8.22, 16.98], [5.41, 5.98, 17.18], [5.42, 3.5, 18.11], [6.76, 1.23, 18.32], [5.41, 7.61, 19.25], [6.76, 5.35, 19.44], [6.76, 2.86, 20.39], [5.41, 0.61, 20.57], [6.76, 6.99, 21.54], [5.41, 4.71, 21.67], [5.41, 2.25, 22.69], [6.76, 0.0, 22.86], [-0.0, 4.54, 12.47]], "top_of_the_easiest_route_A": [[1.35, 8.22, 0.0], [1.35, 1.65, 0.0], [1.35, 4.11, 1.18], [0.0, 6.35, 1.33], [0.0, 6.35, 23.74], [1.35, 4.11, 23.9], [4.06, 8.22, 0.0], [4.06, 1.65, 0.0], [4.06, 4.11, 1.18], [2.7, 6.35, 1.33], [2.7, 6.35, 23.74], [4.06, 4.11, 23.9], [6.76, 8.22, 0.0], [6.76, 1.65, 0.0], [6.76, 4.11, 1.18], [5.41, 6.35, 1.33], [5.41, 6.35, 23.74], [6.76, 4.11, 23.9], [1.34, -0.0, 2.21], [-0.0, 2.24, 2.37], [-0.01, 4.7, 3.4], [1.34, 6.98, 3.53], [-0.02, 0.6, 4.49], [1.34, 2.85, 4.67], [1.33, 5.33, 5.63], [-0.01, 7.59, 5.82], [1.33, 1.21, 6.74], [-0.01, 3.47, 6.94], [-0.02, 5.94, 7.9], [1.33, 8.2, 8.08], [-0.03, 1.82, 9.02], [1.33, 4.1, 9.22], [1.32, 6.53, 10.23], [-0.02, 8.78, 10.34], [1.32, 2.44, 11.21], [0.02, 0.62, 12.54], [0.0, 7.23, 12.52], [1.41, 2.43, 13.86], [0.02, 8.87, 14.73], [1.4, 6.72, 14.98], [1.39, 4.14, 15.93], [0.03, 1.87, 16.03], [1.37, 8.29, 17.05], [0.02, 6.0, 17.18], [0.03, 3.52, 18.12], [1.37, 1.24, 18.33], [0.01, 7.63, 19.26], [1.37, 5.37, 19.45], [1.36, 2.88, 20.4], [0.01, 0.63, 20.58], [1.36, 7.0, 21.55], [0.01, 4.72, 21.67], [0.0, 2.25, 22.69], [1.36, 0.01, 22.87], [4.05, -0.0, 2.21], [2.7, 2.24, 2.37], [2.7, 4.7, 3.4], [4.05, 6.98, 3.53], [2.69, 0.6, 4.49], [4.04, 2.85, 4.68], [4.03, 5.33, 5.63], [2.69, 7.59, 5.82], [4.03, 1.2, 6.74], [2.68, 3.46, 6.93], [2.68, 5.94, 7.9], [4.03, 8.2, 8.08], [2.68, 1.82, 9.02], [4.02, 4.09, 9.17], [4.0, 6.53, 10.22], [2.68, 8.79, 10.36], [4.03, 2.45, 11.19], [2.71, 4.64, 11.6], [2.68, 0.61, 12.54], [2.66, 7.13, 12.58], [0.96, 4.85, 13.51], [4.03, 2.52, 13.83], [2.73, 8.89, 14.73], [4.04, 6.6, 14.87], [4.06, 4.15, 15.9], [2.73, 1.87, 16.05], [4.07, 8.24, 17.0], [2.72, 6.0, 17.19], [2.72, 3.51, 18.14], [4.07, 1.25, 18.33], [2.72, 7.63, 19.26], [4.08, 5.36, 19.44], [4.07, 2.88, 20.4], [2.72, 0.62, 20.58], [4.06, 7.0, 21.55], [2.71, 4.72, 21.67], [2.71, 2.25, 22.69], [4.06, 0.01, 22.86], [6.75, -0.0, 2.21], [5.4, 2.24, 2.37], [5.4, 4.7, 3.4], [6.75, 6.98, 3.53], [5.39, 0.6, 4.49], [6.75, 2.85, 4.67], [6.74, 5.33, 5.63], [5.39, 7.59, 5.82], [6.74, 1.2, 6.74], [5.38, 3.47, 6.93], [5.38, 5.95, 7.89], [6.74, 8.2, 8.06], [5.38, 1.81, 9.01], [6.72, 4.09, 9.14], [6.72, 6.55, 10.18], [5.38, 8.79, 10.34], [6.72, 2.44, 11.19], [5.34, 4.69, 11.38], [5.4, 0.66, 12.55], [5.4, 7.18, 12.55], [5.36, 4.75, 13.72], [6.84, 2.56, 13.82], [5.43, 8.78, 14.75], [6.83, 6.57, 14.84], [6.8, 4.16, 15.87], [5.44, 1.89, 16.01], [6.78, 8.22, 16.99], [5.43, 5.99, 17.18], [5.43, 3.52, 18.09], [6.79, 1.25, 18.32], [5.42, 7.62, 19.26], [6.77, 5.36, 19.44], [6.77, 2.88, 20.4], [5.42, 0.63, 20.58], [6.77, 7.0, 21.55], [5.42, 4.72, 21.67], [5.41, 2.26, 22.69], [6.76, 0.01, 22.86], [-0.14, 4.68, 11.44]]}, "run_times": ["search for forms and paths on the learned potential PET-MAD, 15 runs (95 to 132 atoms): 3 to 3,788 s each on 8 vCPUs (AMD EPYC, Intel Xeon).", "search for forms and paths on the learned potential PET-MAD, 2 runs (131 to 133 atoms): 1,234 to 8,673 s each on 16 vCPUs (AMD EPYC).", "force constants on the learned potential PET-MAD, from which DFT's optimiser starts, 12 runs (131 to 132 atoms): 39 to 198 s each on 8 vCPUs (AMD EPYC, Intel Xeon).", "r²SCAN relaxations of forms, paths and saddles in the DFT code, 13 runs (131 to 132 atoms): 12 to 134 s each on one H100.", "r²SCAN single point, with a search for lower electronic states, in the DFT code, 11 runs (131 to 132 atoms): 45 to 75 s each on one H100.", "PBEsol stresses of the perfect crystal, for its lattice, in the DFT code (2 atoms): 13 s on 16 vCPUs (AMD EPYC).", "PBEsol single point, with a search for lower electronic states, in the DFT code, 5 runs (131 to 132 atoms): 21 to 25 s each on one H100.", "RPBE stresses of the perfect crystal, for its lattice, in the DFT code (2 atoms): 13 s on 16 vCPUs (AMD EPYC).", "RPBE single point, with a search for lower electronic states, in the DFT code, 5 runs (131 to 132 atoms): 22 to 28 s each on one H100.", "r²SCAN single point, with a search for lower electronic states, in the DFT code (132 atoms): 42 s on one H200.", "PBEsol single point, with a search for lower electronic states, in the DFT code (132 atoms): 19 s on one H200.", "RPBE single point, with a search for lower electronic states, in the DFT code (132 atoms): 22 s on one H200.", "r²SCAN relaxations of forms, paths and saddles in the DFT code, 18 runs (95 to 96 atoms): 211 to 2,832 s each on 8 vCPUs (AMD EPYC, Intel Xeon).", "r²SCAN single point, with a search for lower electronic states, in the DFT code, 11 runs (95 to 96 atoms): 617 to 3,116 s each on 8 vCPUs (AMD EPYC, Intel Xeon).", "PBEsol single point, with a search for lower electronic states, in the DFT code, 5 runs (95 to 96 atoms): 238 to 910 s each on 8 vCPUs (AMD EPYC, Intel Xeon).", "RPBE single point, with a search for lower electronic states, in the DFT code, 5 runs (95 to 96 atoms): 251 to 1,050 s each on 8 vCPUs (AMD EPYC, Intel Xeon)."]}